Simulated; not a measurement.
{"formula": "MgZn2Al2", "space_group": "I4/mmm", "property": "Bader charges", "method": {"name": "r²SCAN, with Bader's analysis of the density", "program": "our DFT code", "known_error": "In our tests on over 100 crystals, our DFT code's and VASP's mean charges of an element differed by 0.01 e in the median, and by about 0.3 e at most, in perchlorates, where our DFT code's match a calculation with all the electrons."}, "notes": ["A Bader charge is not an oxidation state: in a salt it's usually smaller, and in an alloy it also counts how the atoms share the space.", "Our own script averages the atoms' charges, and gives any maximum of the density on a bond between two like atoms of a non-metal or metalloid to those atoms.", "Electrons between the atoms, as in an electride, count as an atom's unless the density has a maximum there."], "values": {"mean_charges_e": {"Mg": 1.58, "Zn": -1.49, "Al": 0.7}, "mean_basin_volumes_Å3": {"Mg": 7.4, "Zn": 25.9, "Al": 14.3}}, "structure": {"cell": {"a": 3.886, "c": 11.611}, "sites": [["Mg", "2a", 0, 0, 0], ["Zn", "4e", 0, 0, 0.3973], ["Al", "4d", 0, 0.5, 0.25]], "relaxed_in": "r²SCAN", "starting_structure": "a guess, made by putting other elements into another crystal's structure, and relaxing or resizing it with learned potentials"}, "ground_state": {"method": "r²SCAN", "program": "our DFT code", "energy_above_hull_meV_per_atom": 75, "magnetic_order": "none"}, "run_times": {"this_property": ["Our DFT code, r²SCAN single point with Bader charges (5 atoms, 972 k-points): 10 s on 4 vCPUs (AMD EPYC)."]}}